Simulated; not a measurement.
{"film": "amorphous In–Ga–Zn oxide (In:Ga:Zn = 2:1:3)", "defect": "one added F", "series": "Added F atoms in amorphous In–Ga–Zn oxide (In:Ga:Zn = 2:1:3), from site to site", "method": "Plane-wave PAW DFT in our DFT code, at the one k-point (¼, ¼, ¼) and at the film's own fixed lattice. r²SCAN found the structures, with the middle of a smooth cutoff at 330 eV in the searches and then at 540 eV. HSE06, DD-PBE0 and HISS are single points at those structures, at 510 eV. DD-PBE0 has 1/ε∞ = 0.26 of exact exchange, by the film's calculated ε∞, and HISS is a double range-separated hybrid. An even number of electrons was relaxed without spin, and then tested for a lower magnetic state in r²SCAN, but not in the hybrids. \"HSE06, relaxed\" is no single point, but has each structure converged again in HSE06. At each charge DFT relaxed starting structures about the site. Where a first round of those gave a form of the wanted sort, with an even number of electrons, a learned potential proposed more. The lowest form of that sort was taken, which needn't be the lowest in the cell. Where hops were searched, it then settled, step by step, into any lower minimum that it reaches with its charge kept, either over less than 0.2 eV or, if that minimum is no hop away, by a way no higher than its lowest hop. The film wasn't annealed about it. Only the ion F⁻ was searched, between the film's atoms or in the place of an O that it pushes out. The first starts lay within about 3.5 Å of the chosen O, and were followed wherever they relaxed to. A hop moves the defect by over 1.5 Å, or changes which anions are bonded to each other. It keeps its charge all the way, and in r²SCAN has a barrier back of at least 0.15 eV. Ways on which the charge leaves for a band weren't aimed at, and don't count. A move of under 2.5 Å counts only if the ion both loses a metal and gains one. Changing places with an O was hardly searched. A hop may only cross the void that it's in, and leaving that can take several times as much, so the lowest doesn't show how mobile it is. A hop's barrier is r²SCAN's highest saddle over the start, with no zero-point energy or correction for images. Where it has several, those within 0.1 eV of that one were tested too, and some lower ones, as where its prefactor is large. Its rate adds the waiting time over any of them that lengthens the wait by a quarter or more in some method. An untested one may still be the slowest. A rate is along that one way, and counts no time in any minimum but the start. A hop's end may fall further. A single hop may be undone, so these aren't the activation energies of diffusion. Climbing-image nudged elastic bands (NEBs) ran towards the likeliest neighbouring minima. A saddle was sought at each hump, and any that converged was relaxed down both sides, until saddles, or NEBs with no hump, joined the two ends, or a few rounds had run. The lowest hops found are given, with each sort of end in turn. Rates are from harmonic transition-state theory with quantum modes and no thermal expansion, times Skodje and Truhlar's tunnelling factor for a parabolic barrier. A prefactor is one saddle's rate divided by exp(−barrier/kT), so it includes the zero-point energy, which the barrier leaves out. Every method's rate has r²SCAN's prefactor, in which any other mode within 15 cm⁻¹ of zero counts as 15. The modes are the whole cell's, at the lower cutoff. Structures and charges are r²SCAN's. A way that was still unjoined after a few rounds of NEBs was dropped, unless those put it under every joined hop, in which case more were run. In, Ga and Zn count as bonded to O, F or N within 2.65, 2.35 and 2.5 Å, and to Cl within 0.35 more. Two anions are bonded within 2.1 Å, or 2.3 with Cl. A metal's count of O leaves out an added O₂. Its bond to O is broken or made if it passes that length by 0.15 Å on both sides.", "film's_making": "The film is modelled by 7 cubic, periodic and stoichiometric cells of 162 atoms, with no surface and no hydrogen of their own. A learned potential cooled each from a melt, at 10 K/ps from 1,900 to 700 K, at no pressure. 3 more of this film's cells were dropped for beginning to crystallise. r²SCAN relaxed the cells to zero pressure, though a cube keeps a shear stress of about 1 GPa, and aged them: it put a vacancy (neutral, and +2) or a proton at each O, or a hydride beside each metal atom, relaxed, undid that and relaxed again, and kept any form that was over 0.04 eV lower with no O–O or metal–metal bond. A wider search can still find lower ones. A sputtered or ALD film isn't made so, and its structure may differ.", "known_errors": "At 14 sites of seven such defects in two compositions, r²SCAN's search was repeated with about twice the starts and paths. Two, of F and Cl in an O's place, found lower starts and hadn't ended. Of the others' 14 lowest barriers, eight stayed within 0.05 eV, and six fell, by 3 to 23%, so a lower hop is often missed. Converged again in cells four times as large, in r²SCAN at the lower cutoff, 13 barriers moved by 0.06 eV (root mean square; 4% of their mean), and one of them by about 20%. Another, which moves 26 atoms, didn't converge there. At the same structures, 94 r²SCAN barriers, none of them O₂'s, differed in VASP by 0.05 eV (root mean square; 4% of their mean), and the oxide ion's by 9%. Against the RPA at the same structures, 131 barriers of F, Cl, N₂ and the oxide ion differed by 8% in r²SCAN, 4% in HSE06, 5% in DD-PBE0 and 14% in HISS (root mean squares, over their mean of 1.3 eV). These defects' prefactors weren't tested, and nor was the harmonic approximation.", "lab_check": "We know of no measured barrier or rate that is surely this defect's, so these values are unchecked.", "cell": {"atoms": "In24 Ga12 Zn36 O90", "side_Å": 12.63, "film's_density_g/cm³": 6.06}, "site": "cell 2, site 155, an O that was chosen at random, apart from its cell's others", "charges": [{"charge": "−1", "start": {"it_is": "a fluoride ion", "its_anions": [{"atom": "F", "its_metals_(and_how_many_O_each_has)": "Zn at 2.09 Å (3 O), In at 2.27 Å (4 O), In at 2.37 Å (5 O)", "Bader_charge_e": -0.81}]}, "search": "42 relaxations at neighbouring places, 26 NEBs and 19 saddles, some of which may be the same", "hops": [{"hop": "F changes places with an O", "its_move_Å": 2.82, "its_metals": {"kept": "In2", "lost": "Zn", "gained": "Ga"}, "saddles_on_the_way": 3, "film's_change": {"furthest_move": "F by 2.82 Å", "move_over_0.5_Å": "1 F, 1 O and 1 Zn", "bonds_broken": "1 Ga–O and 1 Zn–O", "bonds_made": "1 In–O and 2 Zn–O"}, "saddle": {"its_unstable_mode_moves_most": "F", "its_anions": [{"atom": "F", "its_metals_(and_how_many_O_each_has)": "In at 2.15 Å (4 O), In at 2.21 Å (5 O), In at 2.50 Å (6 O)", "Bader_charge_e": -0.8}], "atoms_within_3.5_Å_of_the_moving_F_xyz": "F 0.00 0.00 0.00; In -1.30 1.31 -1.09; In -0.98 -0.72 1.85; O -2.13 0.93 0.81; In 2.31 -0.89 0.34; O 1.13 -1.86 -1.33; O 2.32 0.83 -0.84; O 0.95 -1.35 2.13; Ga 0.38 -0.91 -2.71; O -0.47 0.69 -2.91; O -1.07 -2.75 0.94; In -0.64 -3.17 -1.04; O -0.72 3.28 -0.97", "imaginary_wavenumber_cm⁻¹": 83}, "end": {"it_is": "a fluoride ion", "its_anions": [{"atom": "F", "its_metals_(and_how_many_O_each_has)": "In at 2.18 Å (4 O), Ga at 2.20 Å (4 O), In at 2.34 Å (5 O)", "Bader_charge_e": -0.81}]}, "end_over_the_start_eV": {"r²SCAN": 0.04, "HSE06": 0.06, "DD-PBE0": 0.06, "HISS": 0.05, "HSE06, relaxed": 0.07}, "barrier_eV": {"r²SCAN": 1.07, "HSE06": 1.09, "DD-PBE0": 1.08, "HISS": 1.09, "HSE06, relaxed": 1.1}, "barrier's_range_across_methods": {"eV": 0.03, "percent_of_their_mean": 3}, "zero-point_change_eV": 0.04, "rates": {"100 °C": {"prefactor_THz": 0.15, "log10_of_the_rate_per_second": {"r²SCAN": -3.2, "HSE06": -3.5, "DD-PBE0": -3.5, "HISS": -3.5, "HSE06, relaxed": -3.7}, "range_in_decades": 0.5}, "250 °C": {"prefactor_THz": 0.16, "log10_of_the_rate_per_second": {"r²SCAN": 0.9, "HSE06": 0.7, "DD-PBE0": 0.8, "HISS": 0.7, "HSE06, relaxed": 0.6}, "range_in_decades": 0.3}, "400 °C": {"prefactor_THz": 0.17, "log10_of_the_rate_per_second": {"r²SCAN": 3.2, "HSE06": 3.1, "DD-PBE0": 3.1, "HISS": 3.1, "HSE06, relaxed": 3.0}, "range_in_decades": 0.3}}}, {"hop": "F moves to another place", "its_move_Å": 3.87, "its_metals": {"kept": "none", "lost": "In2Zn", "gained": "GaZn2"}, "saddles_on_the_way": 2, "film's_change": {"furthest_move": "F by 3.87 Å", "move_over_0.5_Å": "1 F, 2 In and 3 O", "bonds_broken": "1 In–O, 2 Ga–O and 1 Zn–O", "bonds_made": "2 In–O"}, "saddle": {"its_unstable_mode_moves_most": "F", "its_anions": [{"atom": "F", "its_metals_(and_how_many_O_each_has)": "In at 2.22 Å (4 O), Zn at 2.31 Å (4 O), Zn at 2.48 Å (4 O)", "Bader_charge_e": -0.82}], "atoms_within_3.5_Å_of_the_moving_F_xyz": "F 0.00 0.00 0.00; In -1.09 -1.77 -0.77; Zn 2.12 -0.91 0.05; Zn 0.18 -0.14 2.47; O -2.13 -0.14 -1.43; O 0.97 -2.35 -0.71; O 1.99 -0.15 1.76; Ga -0.28 2.79 -0.68; O -1.53 0.65 2.43; O 0.32 2.78 1.09; Ga -2.93 1.17 -0.47; Zn -1.11 0.70 -2.95; Zn 1.87 1.15 -2.54; O 2.89 -0.32 -1.69; Zn 1.48 -1.65 -2.54; O 0.59 -0.14 -3.35; O 1.64 2.68 -1.33; In 2.12 1.96 1.92", "imaginary_wavenumber_cm⁻¹": 95}, "end": {"it_is": "a fluoride ion", "its_anions": [{"atom": "F", "its_metals_(and_how_many_O_each_has)": "Ga at 1.96 Å (4 O), Zn at 2.24 Å (4 O), Zn at 2.42 Å (4 O)", "Bader_charge_e": -0.81}]}, "end_over_the_start_eV": {"r²SCAN": 0.72, "HSE06": 0.66, "DD-PBE0": 0.65, "HISS": 0.6, "HSE06, relaxed": 0.65}, "barrier_eV": {"r²SCAN": 1.29, "HSE06": 1.25, "DD-PBE0": 1.25, "HISS": 1.27, "HSE06, relaxed": 1.26}, "barrier's_range_across_methods": {"eV": 0.04, "percent_of_their_mean": 3}, "zero-point_change_eV": -0.01, "rates": {"100 °C": {"prefactor_THz": 16.0, "log10_of_the_rate_per_second": {"r²SCAN": -4.2, "HSE06": -3.7, "DD-PBE0": -3.7, "HISS": -4.0, "HSE06, relaxed": -3.8}, "range_in_decades": 0.5}, "250 °C": {"prefactor_THz": 16.0, "log10_of_the_rate_per_second": {"r²SCAN": 0.8, "HSE06": 1.2, "DD-PBE0": 1.2, "HISS": 1.0, "HSE06, relaxed": 1.1}, "range_in_decades": 0.4}, "400 °C": {"prefactor_THz": 16.0, "log10_of_the_rate_per_second": {"r²SCAN": 3.6, "HSE06": 3.9, "DD-PBE0": 3.9, "HISS": 3.7, "HSE06, relaxed": 3.8}, "range_in_decades": 0.3}}}], "barriers_of_the_other_hops_that_were_found,_in_r²SCAN_at_the_lower_cutoff_eV": [1.48, 1.74, 2.26, 2.36], "notes": ["While its hops were searched, it settled 0.07 eV under the first search's lowest form, in r²SCAN, and they start from there."]}], "note_on_the_runs": "A run of rough relaxations has up to four, with the time of all and the steps of the longest.", "run_times": ["rough r²SCAN relaxations of a search, in our DFT code, 12 runs (163 atoms): 96 to 1,354 s each on 4 vCPUs (AMD EPYC, AMD EPYC 9845, Intel Xeon).", "rough r²SCAN bands, with their saddles and descents, in our DFT code, 26 runs (163 atoms): 176 to 5,555 s each on 4 vCPUs (AMD EPYC, AMD EPYC 9755, Intel Xeon).", "r²SCAN saddle search and single point, in our DFT code, 2 runs (163 atoms): 323 to 386 s each on 8 vCPUs (AMD EPYC 9755, Intel Xeon).", "single points in HSE06, DD-PBE0, HISS, with the search for lower states, in our DFT code, 4 runs (163 atoms): 37 to 39 s each on one H100.", "HSE06 saddle search and single point, in our DFT code, 2 runs (163 atoms): 24 s each on one H100.", "r²SCAN relaxation and single point, in our DFT code, 2 runs (163 atoms): 227 to 258 s each on 8 vCPUs (AMD EPYC 9755, Intel Xeon).", "HSE06 relaxation and single point, in our DFT code, 2 runs (163 atoms): 23 s each on one H100.", "the whole cell's rough r²SCAN force constants, by finite differences, in our DFT code, 3 runs (163 atoms): 180 to 193 s each on one H100."]}